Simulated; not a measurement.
{"film": "amorphous InGaZnO₄ of low density (4.75 g/cm³)", "defect": "two H in an oxygen vacancy", "series": "Pairs of H in oxygen vacancies in amorphous InGaZnO₄ of low density (4.75 g/cm³), from site to site", "method": "Plane-wave PAW DFT in our DFT code, at the one k-point (¼, ¼, ¼) and at the film's own fixed lattice. r²SCAN found the structures, with the middle of a smooth cutoff at 330 eV in the searches and then at 540 eV. HSE06, DD-PBE0 and HISS are single points at those structures, at 510 eV. DD-PBE0 has 1/ε∞ = 0.337 of exact exchange, by the film's calculated ε∞, and HISS is a double range-separated hybrid. An even number of electrons was relaxed without spin, and then tested for a lower magnetic state in r²SCAN, but in the hybrids only at saddles with a narrow gap. \"HSE06, relaxed\" is no single point, but has each structure converged again in HSE06. At each charge DFT relaxed starting structures about the site, and for a full shell that stayed there a learned potential proposed more. The lowest form at the site was taken, which needn't be the lowest in the cell. Where hops were searched, it then settled, step by step, into any lower minimum that it reaches with its electrons kept, either over less than 0.2 eV or, if that minimum is no hop away, by a way no higher than its lowest hop. Values are for the settled form unless they say otherwise. At charge 0 only forms with both H on metals were searched, and others may lie lower. At +2, which was searched less widely, the pair is H₂, or one H on metal with a hydroxyl near it. A hop moves an O or H by over 1.5 Å to another site, or changes what an H is bonded to. It keeps any trapped electrons at every minimum and saddle on its way, and in r²SCAN has a barrier back of at least 0.15 eV. Its barrier is r²SCAN's highest saddle over the start, with no zero-point energy or correction for images. Where it has several, those within 0.1 eV of that one were tested too, and some lower ones, as where its prefactor is large. Its rate adds the waiting time over any of them that lengthens the wait by a quarter or more in some method. An untested one may still be the slowest. A rate is along that one way, and counts no time in any minimum but the start. A hop's end may fall further. A single hop may be undone, so these aren't the activation energies of diffusion. Climbing-image nudged elastic bands (NEBs) ran towards the likeliest neighbouring minima. A saddle was sought at each hump, and any that converged was relaxed down both sides, until saddles, or NEBs with no hump, joined the two ends, or a few rounds had run. The lowest hops found are given, with each sort of end in turn. Rates are from harmonic transition-state theory with quantum modes and no thermal expansion, times Skodje and Truhlar's tunnelling factor for a parabolic barrier. A prefactor is one saddle's rate divided by exp(−barrier/kT), so it includes the zero-point energy, which the barrier leaves out. Every method's rate has r²SCAN's prefactor, in which any other mode within 15 cm⁻¹ of zero counts as 15. The modes are the whole cell's, at the lower cutoff. Structures and charges are r²SCAN's. In, Ga and Zn count as bonded to O within 2.65, 2.35 and 2.5 Å, and to H within 2.45, 2.2 and 2.25. A bond to O is broken or made if it passes that by 0.15 Å on both sides. Coordinates are in Å from the O, the vacant site, the H or the middle of two H.", "film's_making": "The film is modelled by 8 cubic, periodic and stoichiometric cells of 168 atoms, with no surface and no hydrogen of their own. A learned potential cooled each from a melt, at 10 K/ps from 1,900 to 700 K, in a swollen box that it then released, which left it less dense, with wider voids. r²SCAN relaxed the cells to zero pressure, though a cube keeps a shear stress of about 1 GPa, and aged them: it put a vacancy (neutral, and +2) or a proton at each O, or a hydride beside each metal atom, relaxed, undid that and relaxed again, and kept any form that was over 0.04 eV lower with no O–O or metal–metal bond. A wider search can still find lower ones. A sputtered or ALD film isn't made so, and its structure may differ.", "known_errors": "At 34 sites r²SCAN's search was repeated with twice the effort and another seed. Of their 50 lowest barriers, 37 stayed within 0.05 eV. The rest moved by a median of 24%, and three several-fold, mostly as the defect began in another form. At the full cutoff and with opposite finite differences, 12 hops' r²SCAN prefactors moved by 0.08 of a decade (root mean square; 20%), but the harmonic approximation itself wasn't tested. Converged again in cells eight times as large, in r²SCAN at the lower cutoff, 61 barriers moved by 0.10 eV (root mean square; 12% of their mean), and most where the defect rearranges the film widely. Nine more had saddles whose filled level lay over r²SCAN's conduction edge or within 0.3 eV of it, and at least four of those ionised. Even with their electrons kept at the defect, the nine fell by 25% on average (17% in HSE06 at those structures), and two by over 75%. At the same structures, 31 r²SCAN barriers differed in VASP by 0.05 eV (root mean square; 6%). Against the RPA at the same structures, 36 barriers of defects with H were on average 12% lower in r²SCAN, and 7 to 8% in HSE06 and DD-PBE0, while HISS's scattered by 12%. For 24 of bare vacancies, the root mean square difference was 5% in HSE06 and DD-PBE0, 10% in r²SCAN and 14% in HISS.", "lab_check": "We found no measured barrier or rate that is known to be this defect's, so these values are unchecked. Models of films' anneals and transistors' drift that were built on like calculations have missed their tests against measurements.", "cell": {"atoms": "In24 Ga24 Zn24 O96", "side_Å": 13.65, "film's_density_g/cm³": 4.75}, "site": "cell 3, site 119 (InZn3), an O that was chosen at random, apart from its cell's others", "charges": [{"charge": "0", "start": {"vacant_O_site_in_the_perfect_film": {"its_metals_(and_how_many_O_each_has)": "Zn at 1.95 Å (4 O), Zn at 2.00 Å (4 O), Zn at 2.05 Å (4 O), In at 2.06 Å (6 O)", "Bader_charge_e": -1.29, "electron's_potential_energy_over_the_mean_at_O_eV": 0.25}, "hydrogen_is": "two H on metals", "hydrogen": [{"nearest_O_Å": 2.659, "its_metals": "Ga at 1.62 Å (3 O), Zn at 1.90 Å (3 O)", "other_H_Å": 4.066, "Bader_charge_e": -0.45}, {"nearest_O_Å": 2.704, "its_metals": "Zn at 1.82 Å (3 O), Zn at 1.87 Å (3 O), In at 1.97 Å (5 O)", "other_H_Å": 4.066, "Bader_charge_e": -0.48}]}, "search": "121 relaxations at neighbouring places, 34 NEBs and 38 saddles", "ionising": "It can give electrons to the conduction band, as it becomes one H on metal and a hydroxyl. In r²SCAN the lowest such way found has its top 2.08 eV over the start. That is only an upper bound, and has no rate, since the band lies well over its true edge at this k-point.", "hops": [{"hop": "H moves among the metals", "saddles_on_the_way": 3, "H_moves_Å": [2.47, 0.51], "film's_change": {"furthest_move": "O by 2.09 Å", "move_over_0.5_Å": "7 O, 3 In and 2 Zn", "bonds_broken": "2 In–O and 2 Zn–O", "bonds_made": "3 In–O, 1 Ga–O and 2 Zn–O"}, "saddle": {"its_unstable_mode_moves_most": "H", "hydrogen": [{"nearest_O_Å": 2.472, "its_metals": "Zn at 1.62 Å (3 O), In at 2.21 Å (5 O)", "other_H_Å": 2.384, "Bader_charge_e": -0.46}, {"nearest_O_Å": 2.638, "its_metals": "Zn at 1.83 Å (3 O), In at 1.94 Å (5 O), Zn at 1.96 Å (3 O)", "other_H_Å": 2.384, "Bader_charge_e": -0.48}], "atoms_within_3.5_Å_of_the_moving_H_xyz": "H 0.00 0.00 0.00; Zn 0.38 0.23 -1.55; In 1.83 -0.52 1.12; H 1.33 1.32 1.47; O -0.26 -1.38 2.03; O 2.30 -0.26 -1.44; Zn 1.29 2.50 -0.10; O -0.65 -0.90 -2.64; O 0.69 2.09 -1.86; O -1.68 -2.40 -0.03; O 1.58 -2.52 0.25; Ga -0.12 -2.88 0.83; O -1.70 1.82 2.03; Ga -1.92 -1.92 -1.79; Zn 0.12 2.27 2.46; In -2.35 -1.45 1.99", "imaginary_wavenumber_cm⁻¹": 115}, "end": {"hydrogen_is": "two H on metals", "hydrogen": [{"nearest_O_Å": 2.638, "its_metals": "Zn at 1.75 Å (3 O), In at 1.85 Å (4 O)", "other_H_Å": 2.383, "Bader_charge_e": -0.45}, {"nearest_O_Å": 2.631, "its_metals": "Zn at 1.76 Å (3 O), Zn at 1.79 Å (3 O), In at 2.09 Å (4 O)", "other_H_Å": 2.383, "Bader_charge_e": -0.49}]}, "end_over_the_start_eV": {"r²SCAN": 0.48, "HSE06": 0.52, "DD-PBE0": 0.56, "HISS": 0.61, "HSE06, relaxed": 0.52}, "barrier_eV": {"r²SCAN": 0.8, "HSE06": 0.83, "DD-PBE0": 0.84, "HISS": 0.87, "HSE06, relaxed": 0.81}, "barrier's_range_across_methods": {"eV": 0.07, "percent_of_their_mean": 8}, "zero-point_change_eV": -0.03, "rates": {"100 °C": {"prefactor_THz": 69.0, "log10_of_the_rate_per_second": {"r²SCAN": 3.0, "HSE06": 2.7, "DD-PBE0": 2.5, "HISS": 2.1, "HSE06, relaxed": 2.8}, "range_in_decades": 0.9, "H's_rate_over_D's": 1.2}, "250 °C": {"prefactor_THz": 62.0, "log10_of_the_rate_per_second": {"r²SCAN": 6.1, "HSE06": 5.8, "DD-PBE0": 5.7, "HISS": 5.4, "HSE06, relaxed": 5.9}, "range_in_decades": 0.7, "H's_rate_over_D's": 1.1}, "400 °C": {"prefactor_THz": 59.0, "log10_of_the_rate_per_second": {"r²SCAN": 7.8, "HSE06": 7.6, "DD-PBE0": 7.5, "HISS": 7.2, "HSE06, relaxed": 7.7}, "range_in_decades": 0.5, "H's_rate_over_D's": 1.1}}}, {"hop": "from two H on metals to one H on metal and a hydroxyl", "saddles_on_the_way": 2, "H_moves_Å": [1.33, 0.21], "film's_change": {"furthest_move": "Ga by 1.32 Å", "move_over_0.5_Å": "1 Ga, 3 Zn, 5 O and 3 In", "bonds_broken": "3 In–O and 2 Zn–O", "bonds_made": "2 In–O and 2 Zn–O"}, "saddle": {"its_unstable_mode_moves_most": "H", "hydrogen": [{"nearest_O_Å": 1.242, "next_O_Å": 2.52, "between_those_O_Å": 3.03, "nearest_O's_metals": "Zn at 1.85 Å (3 O), Zn at 1.99 Å (4 O), Zn at 2.06 Å (4 O)", "other_H_Å": 4.25, "Bader_charge_e": 0.13}, {"nearest_O_Å": 2.752, "its_metals": "Zn at 1.75 Å (3 O), In at 1.96 Å (5 O), Zn at 2.05 Å (3 O)", "other_H_Å": 4.25, "Bader_charge_e": -0.47}], "atoms_within_3.5_Å_of_the_moving_H_xyz": "H 0.00 0.00 0.00; O 0.98 -0.05 -0.76; Ga -1.58 -0.64 0.57; Zn 1.44 1.67 -0.27; Zn -0.19 -0.95 -2.08; O -1.43 -1.87 -0.88; Zn 2.36 -0.91 0.53; O 2.67 1.04 1.11; O -1.52 -1.42 2.29; O 1.82 -1.36 2.35; O -3.34 -0.03 0.33; Ga 0.15 -1.74 3.02", "imaginary_wavenumber_cm⁻¹": 1148}, "end": {"hydrogen_is": "one H on metal and a hydroxyl", "hydrogen": [{"nearest_O_Å": 1.043, "next_O_Å": 1.5, "between_those_O_Å": 2.54, "nearest_O's_metals": "Zn at 1.88 Å (3 O), Zn at 2.01 Å (4 O), Zn at 2.17 Å (4 O)", "other_H_Å": 4.213, "Bader_charge_e": 0.63}, {"nearest_O_Å": 2.751, "its_metals": "Zn at 1.88 Å (3 O), In at 1.91 Å (4 O), Zn at 2.07 Å (3 O)", "other_H_Å": 4.213, "Bader_charge_e": -0.46}], "trapped_electrons": {"of_the_highest_filled_level": "Ga with 3 O has 22% (and gains 0.69 e), Zn with 3 O has 21% (and gains 0.47 e)", "closest_of_those_metals": "Ga–Zn at 2.37 Å, against 4.58 in the perfect film"}}, "end_over_the_start_eV": {"r²SCAN": 0.09, "HSE06": -0.03, "DD-PBE0": 0.1, "HISS": 0.17, "HSE06, relaxed": -0.03}, "barrier_eV": {"r²SCAN": 1.56, "HSE06": 1.67, "DD-PBE0": 1.87, "HISS": 2.03, "HSE06, relaxed": 1.68}, "barrier's_range_across_methods": {"eV": 0.47, "percent_of_their_mean": 27}, "zero-point_change_eV": -0.11, "rates": {"100 °C": {"prefactor_THz": 940.0, "log10_of_the_rate_per_second": {"HSE06": -7.6, "DD-PBE0": -10.3, "HISS": -12.4, "HSE06, relaxed": -7.7}, "range_in_decades": 4.8, "H's_rate_over_D's": 3.3}, "250 °C": {"prefactor_THz": 310.0, "log10_of_the_rate_per_second": {"HSE06": -1.6, "DD-PBE0": -3.5, "HISS": -5.0, "HSE06, relaxed": -1.7}, "range_in_decades": 3.4, "H's_rate_over_D's": 2.1}, "400 °C": {"prefactor_THz": 200.0, "log10_of_the_rate_per_second": {"HSE06": 1.8, "DD-PBE0": 0.3, "HISS": -0.9, "HSE06, relaxed": 1.7}, "range_in_decades": 2.7, "H's_rate_over_D's": 1.8}}, "notes": ["At the saddle, in r²SCAN, the highest filled level lies over the conduction edge or within 0.3 eV of it, so in a larger cell the band may take its electrons."]}, {"hop": "from two H on metals to H₂", "saddles_on_the_way": 8, "H_moves_Å": [1.7, 2.39], "film's_change": {"furthest_move": "O by 2.47 Å", "move_over_0.5_Å": "7 O and 2 In", "bonds_broken": "4 In–O and 1 Zn–O", "bonds_made": "2 In–O, 1 Ga–O and 2 Zn–O"}, "saddle": {"its_unstable_mode_moves_most": "H", "hydrogen": [{"nearest_O_Å": 2.596, "its_metals": "In at 1.97 Å (5 O)", "other_H_Å": 1.187, "Bader_charge_e": -0.31}, {"nearest_O_Å": 2.659, "its_metals": "Zn at 1.81 Å (3 O), In at 2.09 Å (4 O)", "other_H_Å": 1.187, "Bader_charge_e": -0.2}], "atoms_within_3.5_Å_of_the_moving_H_xyz": "H 0.00 0.00 0.00; H -1.03 0.39 -0.43; Zn 0.99 1.39 -0.62; In 1.64 -1.21 0.45; O -0.75 -2.11 1.44; O -0.14 2.75 0.28; Zn -0.29 1.88 2.11; O 0.63 1.27 -2.52; In -2.18 1.98 -0.19; O 2.09 -0.97 -1.86; Zn 0.47 -0.60 -2.87; O -2.03 1.23 1.81; O 2.86 1.69 -0.35; O 1.19 -3.19 -0.42", "imaginary_wavenumber_cm⁻¹": 1168}, "end": {"hydrogen_is": "H₂", "hydrogen": [{"nearest_O_Å": 2.208, "other_H_Å": 0.748, "Bader_charge_e": 0.01}, {"nearest_O_Å": 2.477, "other_H_Å": 0.748, "Bader_charge_e": -0.04}], "trapped_electrons": {"of_the_highest_filled_level": "In with 4 O has 18% (and gains 0.63 e), Zn with 3 O has 12% (and gains 0.29 e), Zn with 3 O has 11% (and gains 0.25 e)", "closest_of_those_metals": "Zn–Zn at 2.58 Å, against 2.95 in the perfect film"}}, "end_over_the_start_eV": {"r²SCAN": 0.24, "HSE06": 0.13, "DD-PBE0": 0.22, "HISS": 0.26, "HSE06, relaxed": 0.14}, "barrier_eV": {"r²SCAN": 1.65, "HSE06": 1.63, "DD-PBE0": 1.76, "HISS": 1.84, "HSE06, relaxed": 1.65}, "barrier's_range_across_methods": {"eV": 0.21, "percent_of_their_mean": 12}, "zero-point_change_eV": -0.1, "rates": {"100 °C": {"prefactor_THz": 330.0, "log10_of_the_rate_per_second": {"HSE06": -7.5, "DD-PBE0": -9.2, "HISS": -10.3, "HSE06, relaxed": -7.8}, "range_in_decades": 2.8, "H's_rate_over_D's": 4.0}, "250 °C": {"prefactor_THz": 100.0, "log10_of_the_rate_per_second": {"HSE06": -1.7, "DD-PBE0": -2.9, "HISS": -3.7, "HSE06, relaxed": -1.9}, "range_in_decades": 2.0, "H's_rate_over_D's": 2.4}, "400 °C": {"prefactor_THz": 65.0, "log10_of_the_rate_per_second": {"HSE06": 1.6, "DD-PBE0": 0.7, "HISS": 0.0, "HSE06, relaxed": 1.5}, "range_in_decades": 1.6, "H's_rate_over_D's": 1.9}}, "notes": ["At the saddle, in r²SCAN, the highest filled level lies over the conduction edge or within 0.3 eV of it, so in a larger cell the band may take its electrons."]}]}], "note_on_the_runs": "A run of rough relaxations has up to four, with the time of all and the steps of the longest.", "run_times": ["rough r²SCAN relaxations of a search, in our DFT code, 16 runs (169 atoms): 469 to 887 s each on 8 vCPUs (AMD EPYC, Intel Xeon).", "rough r²SCAN bands, with their saddles and descents, in our DFT code, 34 runs (169 atoms): 201 to 4,031 s each on 8 vCPUs (AMD EPYC, Intel Xeon).", "rough r²SCAN relaxations of a search, in our DFT code, 16 runs (169 atoms): 461 to 3,278 s each on 4 vCPUs (AMD EPYC, Intel Xeon).", "r²SCAN saddle search and single point, in our DFT code, 4 runs (169 atoms): 367 to 780 s each on 8 vCPUs (AMD EPYC, Intel Xeon).", "single points in HSE06, DD-PBE0, HISS, with the search for lower states, in our DFT code, 6 runs (169 atoms): 45 to 131 s each on one H100.", "HSE06 saddle search and single point, in our DFT code, 3 runs (169 atoms): 34 to 80 s each on one H100.", "r²SCAN relaxation and single point, in our DFT code, 3 runs (169 atoms): 276 to 598 s each on 8 vCPUs (AMD EPYC, Intel Xeon).", "HSE06 relaxation and single point, in our DFT code, 3 runs (169 atoms): 27 to 29 s each on one H100.", "the whole cell's rough r²SCAN force constants, by finite differences, in our DFT code, 4 runs (169 atoms): 199 to 226 s each on one H100."]}